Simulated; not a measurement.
{"material": "P-3m1 ZrSe₂(0001) on Pna2₁ CdP₂(010)", "family": "junctions of semiconductors and insulators", "design": {"substrate": "CdP2", "film": "ZrSe2", "fit": 1}, "method": "One abrupt interface between two stoichiometric slabs in vacuum, at 0 K, with the film strained to the substrate. Indices are on the axes of each space group's standard setting. Each crystal was relaxed beforehand in r²SCAN+rVV10 in VASP. The learned potential PET-MAD ranked its faces and endings, and with D3 chose the arrangement, and but for magnetic metals and some other magnets set the film's thinning and inner displacements and each slab's far face, which DFT holds as they are. r²SCAN+rVV10 in our DFT code (PAW, 480 eV, dipole correction) relaxed up to 6 Å on each side of the interface, and the same atoms of each slab alone, for up to three pairs of endings. The values are those of the pair with the highest work of separation less the cost of its two cuts, which is the potential's less what the bare slabs gain in DFT. Band edges are those of the unstrained bulk crystals in HSE06, plus any spin–orbit shift from r²SCAN in VASP, lined up by the atoms' potentials in each slab's middle, and followed to the interface along any field there.", "check_against_measurements": {"summary": "The valence offsets were compared with published measurements on 103 pairs, whatever face was measured, and the conduction offsets on 40, many of them derived from measured gaps. They were 0.91 and 0.93 eV off (root mean square). Half of the valence offsets were within 0.38 eV, but 19 missed by over 1 eV, and the worst by 3.9 eV. Sorted afterwards, those with a face that is said to be made neutral by a partly filled plane, or with a warning of a field, did no better than predicting no change, and those with a gap of over 6 eV were about 1.2 eV off. The work and the dipole are unchecked. About a fifth of the library was added after this comparison: most of its magnets, ordered alloys and semimetals, every crystal of over 24 atoms, and those with Pr, Nd or a noble gas.", "properties": {"valence offset": {"bar": "missed, with a mean error in a change of 0.92 eV, against a bar of 0.35 and 1.76 for predicting no change", "least_change_taken_as_resolved": "0.95 eV"}, "conduction offset": {"bar": "missed, with a mean error in a change of 0.70 eV, against a bar of 0.35 and 1.42 for predicting no change", "least_change_taken_as_resolved": "0.95 eV"}}}, "warnings": ["Nothing tests how far the two crystals would react in time, or whether this interface could be grown. Other faces, endings or oxygen contents can give very different values."], "caution": "Some of these results are doubtful; see the notes after them.", "substrate": {"formula": "CdP2", "space_group": "Pna2_1", "lattice_lengths_A": [9.919, 5.402, 5.17], "face": "(010)", "cells_in_the_ending": 1, "outer_planes_before_relaxing": "Cd, P at 0.9 Å, P at 1.8 Å, CdP at 2.6 Å (the cut goes through a plane of P₂, and leaves it partly filled, with P)", "on_the_relaxed_bare_face": "each element's outermost atom lies at a depth of 0.0 Å for Cd and 0.3 Å for P", "hse06_gap_eV": 2.12, "r2scan_rvv10_gap_without_spin_orbit_coupling_eV": 1.6, "spin_orbit_coupling_included": true, "bare_ionisation_energy_eV": 4.51, "bare_electron_affinity_eV": 2.39}, "film": {"formula": "ZrSe2", "space_group": "P-3m1", "lattice_lengths_A": [3.796, 3.796, 6.192], "face": "(0001)", "cells_in_the_ending": 1, "outer_planes_before_relaxing": "Se, Zr at 1.6 Å", "on_the_relaxed_bare_face": "each element's outermost atom lies at a depth of 0.0 Å for Se and 1.5 Å for Zr", "note": "The lattice lengths are the unstrained crystal's, and the bare levels the strained film's.", "hse06_gap_eV": 0.85, "r2scan_rvv10_gap_without_spin_orbit_coupling_eV": 0.6, "spin_orbit_coupling_included": true, "bare_ionisation_energy_eV": 6.0, "bare_electron_affinity_eV": 5.16}, "fit": "12 cells of ZrSe₂(0001) on 3 of CdP₂(010), with [11-20] along [101], in 153.8 Å² and 270 atoms; the film is strained by +4.8% and −1.9% in the plane and −0.4% along its normal", "values": {"valence_offset_eV": -0.43, "conduction_offset_eV": -1.7, "work_of_separation_J_per_m2": 0.34, "shortest_distance_across_A": 2.69, "interface_dipole_eV": 1.06, "alignment": "staggered (type II), with the lower conduction edge in ZrSe₂ and the higher valence edge in CdP₂"}, "standard_errors": {"valence_offset_eV": 0.2, "conduction_offset_eV": 0.2, "interface_dipole_eV": 0.2}, "definitions": {"valence_offset_eV": "The film's valence edge less the substrate's.", "conduction_offset_eV": "The film's conduction edge less the substrate's.", "work_of_separation_J_per_m2": "The energy to part the interface into two relaxed slabs, with the film still strained.", "shortest_distance_across_A": "The shortest distance between an atom of the substrate and one of the film.", "interface_dipole_eV": "How far joining raises the film's levels against the substrate's, from where a common vacuum level puts them.", "standard_errors": "Rough allowances for tied endings, a field in a slab, charge in r²SCAN's bands or a semimetal's gap on the k-mesh. They aren't statistical, and leave out the method's own error."}, "search": ["the learned potential PET-MAD, with D3's dispersion, relaxed 32 placings, and has a work of separation of 0.54 J/m² for this one", "CdP₂ ends, before relaxing and in one cell of its face, in Cd, P at 0.9 Å, P at 1.8 Å, CdP at 2.6 Å (the cut goes through a plane of P₂, and leaves it partly filled, with P)", "ZrSe₂ ends, before relaxing and in one cell of its face, in Se, Zr at 1.6 Å"], "other_endings": [], "bonding": "shortest distance across 2.69 Å (Se–Cd, the film's atom first); contacts within 1.17 times their covalent radii and 0.7 Å of both atoms' shortest: Se–Cd 2.6 per nm² at 2.69–2.90 Å", "structure": {"cell_A": [[5.17, 9.919, 0.0], [-10.34, 9.919, 0.0], [0.0, 0.0, 57.6]], "symbols": "Cd P P P Cd P P Cd P P Cd P P Cd P P Cd P P Cd P P Cd P P Cd P P Cd P P Cd P P Cd P P Cd P P P Cd Cd P P P Cd P P Cd P P Cd P P Cd P P Cd P P Cd P P Cd P P Cd P P Cd P P Cd P P Cd P P Cd P P P Cd Cd P P P Cd P P Cd P P Cd P P Cd P P Cd P P Cd P P Cd P P Cd P P Cd P P Cd P P Cd P P Cd P P P Cd Se Zr Se Se Zr Se Se Zr Se Se Zr Se Se Zr Se Se Zr Se Se Zr Se Se Zr Se Se Zr Se Se Zr Se Se Zr Se Se Zr Se Se Zr Se Se Zr Se Se Zr Se Se Zr Se Se Zr Se Se Zr Se Se Zr Se Se Zr Se Se Zr Se Se Zr Se Se Zr Se Se Zr Se Se Zr Se Se Zr Se Se Zr Se Se Zr Se Se Zr Se Se Zr Se Se Zr Se Se Zr Se Se Zr Se Se Zr Se Se Zr Se Se Zr Se Se Zr Se Se Zr Se Se Zr Se Se Zr Se Se Zr Se Se Zr Se Se Zr Se Se Zr Se Se Zr Se Se Zr Se Se Zr Se Se Zr Se", "substrate_atoms": 126, "positions_from_the_learned_potential_A": [[-5.3, 11.13, 7.06], [-7.18, 9.59, 7.48], [-3.31, 11.09, 8.54], [-5.92, 8.57, 8.94], [-2.78, 13.27, 9.71], [-4.47, 9.91, 9.98], [-4.5, 15.1, 10.1], [-7.7, 8.37, 10.81], [-0.75, 13.73, 11.15], [-3.4, 16.07, 11.71], [-5.18, 11.43, 11.96], [-1.83, 14.85, 12.67], [-6.98, 9.86, 12.88], [-5.17, 16.4, 13.57], [-3.38, 11.1, 13.79], [-5.96, 8.73, 14.42], [-2.58, 13.36, 14.65], [-4.4, 9.98, 15.33], [-4.4, 14.94, 15.58], [-7.75, 8.4, 16.27], [-0.79, 13.69, 16.49], [-3.38, 16.06, 17.13], [-5.17, 11.44, 17.35], [-1.81, 14.82, 18.03], [-6.98, 9.86, 18.28], [-5.17, 16.4, 18.97], [-3.38, 11.1, 19.19], [-5.96, 8.73, 19.83], [-2.58, 13.36, 20.05], [-4.41, 10.01, 20.74], [-4.43, 14.91, 20.96], [-7.77, 8.39, 21.66], [-0.84, 13.7, 21.9], [-3.37, 16.03, 22.48], [-5.12, 11.46, 22.84], [-1.95, 14.65, 23.51], [-6.99, 9.84, 23.64], [-5.39, 16.58, 23.98], [-3.34, 11.17, 24.67], [-6.02, 8.69, 25.23], [-4.5, 10.06, 26.11], [-7.84, 8.84, 27.05], [-0.13, 1.21, 7.06], [3.16, 9.59, 7.48], [-8.48, 11.09, 8.54], [4.42, 8.57, 8.94], [-7.95, 13.27, 9.71], [-9.64, 9.91, 9.98], [0.67, 5.18, 10.1], [2.64, 8.37, 10.81], [-5.92, 13.73, 11.15], [1.77, 6.15, 11.71], [-0.01, 1.51, 11.96], [-7.0, 14.85, 12.67], [3.36, 9.86, 12.88], [0.0, 6.48, 13.57], [-8.55, 11.1, 13.79], [4.38, 8.73, 14.42], [-7.75, 13.36, 14.65], [-9.57, 9.98, 15.33], [0.77, 5.02, 15.58], [2.59, 8.4, 16.27], [-5.96, 13.69, 16.49], [1.79, 6.15, 17.13], [0.0, 1.52, 17.35], [-6.98, 14.82, 18.03], [3.36, 9.86, 18.28], [0.0, 6.48, 18.97], [-8.55, 11.1, 19.19], [4.38, 8.73, 19.83], [-7.75, 13.36, 20.05], [-9.57, 9.99, 20.73], [0.76, 5.02, 20.96], [2.57, 8.42, 21.67], [-6.01, 13.69, 21.94], [1.81, 6.14, 22.49], [0.08, 1.6, 22.76], [-7.09, 14.72, 23.53], [3.39, 9.92, 23.59], [-0.21, 6.67, 23.99], [-8.42, 11.27, 24.54], [4.46, 8.84, 25.16], [-9.62, 10.3, 26.02], [2.7, 8.98, 26.99], [-0.13, 11.13, 7.06], [-2.01, 9.59, 7.48], [1.86, 11.09, 8.54], [-0.75, 8.57, 8.94], [-2.78, 3.35, 9.71], [0.7, 9.91, 9.98], [-4.5, 5.18, 10.1], [-2.53, 8.37, 10.81], [-0.75, 3.81, 11.15], [-3.4, 6.15, 11.71], [-0.01, 11.43, 11.96], [-1.83, 4.93, 12.67], [-1.81, 9.86, 12.88], [-5.17, 6.48, 13.57], [1.79, 11.1, 13.79], [-0.79, 8.73, 14.42], [-2.58, 3.44, 14.65], [0.77, 9.98, 15.33], [-4.4, 5.02, 15.58], [-2.58, 8.4, 16.27], [-0.79, 3.77, 16.49], [-3.38, 6.15, 17.13], [0.0, 11.44, 17.35], [-1.81, 4.9, 18.03], [-1.81, 9.86, 18.28], [-5.17, 6.48, 18.97], [1.79, 11.1, 19.19], [-0.79, 8.73, 19.83], [-2.58, 3.44, 20.05], [0.76, 10.0, 20.73], [-4.42, 5.01, 20.97], [-2.6, 8.43, 21.69], [-0.84, 3.82, 21.92], [-3.38, 6.14, 22.5], [0.02, 11.47, 22.78], [-1.91, 4.81, 23.53], [-1.83, 9.89, 23.68], [-5.42, 6.58, 24.01], [1.91, 11.28, 24.5], [-0.71, 8.81, 25.22], [0.77, 10.28, 26.02], [-2.57, 8.73, 27.02], [-5.59, 16.2, 50.54], [-7.48, 15.1, 49.01], [-5.51, 14.0, 47.47], [-5.67, 16.21, 44.46], [-7.56, 15.1, 42.91], [-5.57, 14.01, 41.37], [-5.67, 16.21, 38.29], [-7.56, 15.1, 36.74], [-5.57, 14.01, 35.2], [-5.77, 16.23, 32.11], [-7.65, 15.06, 30.61], [-5.67, 14.02, 29.07], [-3.43, 12.89, 50.54], [-5.33, 11.8, 49.01], [-3.35, 10.69, 47.47], [-3.52, 12.9, 44.46], [-5.41, 11.8, 42.91], [-3.42, 10.7, 41.37], [-3.52, 12.9, 38.29], [-5.41, 11.8, 36.74], [-3.42, 10.7, 35.2], [-3.65, 12.96, 32.22], [-5.49, 11.85, 30.65], [-3.47, 10.74, 29.2], [-1.28, 9.58, 50.54], [-3.17, 8.49, 49.01], [-1.2, 7.39, 47.47], [-1.36, 9.59, 44.46], [-3.25, 8.49, 42.91], [-1.26, 7.4, 41.37], [-1.36, 9.59, 38.29], [-3.25, 8.49, 36.74], [-1.26, 7.4, 35.2], [-1.49, 9.62, 32.28], [-3.43, 8.54, 30.79], [-1.4, 7.46, 29.11], [0.87, 6.28, 50.54], [-1.02, 5.18, 49.01], [0.96, 4.08, 47.47], [0.79, 6.29, 44.46], [-1.1, 5.19, 42.91], [0.89, 4.09, 41.37], [0.79, 6.29, 38.29], [-1.1, 5.19, 36.74], [0.89, 4.09, 35.2], [0.7, 6.29, 32.13], [-1.21, 5.17, 30.62], [0.76, 4.11, 29.04], [-9.04, 9.58, 50.54], [-5.76, 18.41, 49.01], [-3.78, 17.3, 47.47], [-9.12, 9.59, 44.46], [-5.84, 18.41, 42.91], [-3.85, 17.32, 41.37], [-9.12, 9.59, 38.29], [-5.84, 18.41, 36.74], [-3.85, 17.32, 35.2], [-9.22, 9.64, 32.14], [4.37, 8.56, 30.69], [-3.97, 17.34, 29.03], [-1.71, 16.2, 50.54], [-3.61, 15.1, 49.01], [-1.63, 14.0, 47.47], [-1.79, 16.21, 44.46], [-3.68, 15.1, 42.91], [-1.69, 14.01, 41.37], [-1.79, 16.21, 38.29], [-3.68, 15.1, 36.74], [-1.69, 14.01, 35.2], [-1.9, 16.24, 32.16], [-3.75, 15.09, 30.62], [-1.79, 14.0, 29.11], [0.44, 12.89, 50.54], [-1.45, 11.8, 49.01], [0.53, 10.69, 47.47], [0.36, 12.9, 44.46], [-1.53, 11.8, 42.91], [0.46, 10.7, 41.37], [0.36, 12.9, 38.29], [-1.53, 11.8, 36.74], [0.46, 10.7, 35.2], [0.28, 12.98, 32.24], [-1.62, 11.86, 30.78], [0.28, 10.74, 29.21], [2.6, 9.58, 50.54], [0.7, 8.49, 49.01], [2.68, 7.39, 47.47], [2.52, 9.59, 44.46], [0.62, 8.49, 42.91], [2.61, 7.4, 41.37], [2.52, 9.59, 38.29], [0.62, 8.49, 36.74], [2.61, 7.4, 35.2], [2.43, 9.62, 32.21], [0.45, 8.58, 30.78], [2.44, 7.43, 29.11], [-7.31, 12.89, 50.54], [-9.21, 11.8, 49.01], [-7.23, 10.69, 47.47], [-7.39, 12.9, 44.46], [-9.28, 11.8, 42.91], [-7.3, 10.7, 41.37], [-7.39, 12.9, 38.29], [-9.28, 11.8, 36.74], [-7.3, 10.7, 35.2], [-7.53, 12.9, 32.13], [0.89, 1.92, 30.57], [-7.37, 10.74, 29.06], [-5.16, 9.58, 50.54], [-7.05, 8.49, 49.01], [-5.07, 7.39, 47.47], [-5.24, 9.59, 44.46], [-7.13, 8.49, 42.91], [-5.14, 7.4, 41.37], [-5.24, 9.59, 38.29], [-7.13, 8.49, 36.74], [-5.14, 7.4, 35.2], [-5.39, 9.65, 32.22], [-7.23, 8.52, 30.67], [-5.23, 7.46, 29.08], [-3.0, 6.28, 50.54], [-4.9, 5.18, 49.01], [-2.92, 4.08, 47.47], [-3.08, 6.29, 44.46], [-4.98, 5.19, 42.91], [-2.99, 4.09, 41.37], [-3.08, 6.29, 38.29], [-4.98, 5.19, 36.74], [-2.99, 4.09, 35.2], [-3.17, 6.29, 32.18], [-5.08, 5.22, 30.64], [-3.12, 4.1, 29.09], [-0.85, 2.97, 50.54], [2.43, 11.8, 49.01], [-0.77, 0.77, 47.47], [-0.93, 2.98, 44.46], [2.35, 11.8, 42.91], [4.34, 10.7, 41.37], [-0.93, 2.98, 38.29], [2.35, 11.8, 36.74], [4.34, 10.7, 35.2], [-1.02, 2.99, 32.15], [2.17, 11.86, 30.69], [4.13, 10.71, 29.04]], "relaxed_positions_A": [[-5.3, 11.13, 7.06], [-7.18, 9.59, 7.48], [-3.31, 11.09, 8.54], [-5.92, 8.57, 8.94], [-2.78, 13.27, 9.71], [-4.47, 9.91, 9.98], [-4.5, 15.1, 10.1], [-7.7, 8.37, 10.81], [-0.75, 13.73, 11.15], [-3.4, 16.07, 11.71], [-5.18, 11.43, 11.96], [-1.83, 14.85, 12.67], [-6.98, 9.86, 12.88], [-5.17, 16.4, 13.57], [-3.38, 11.1, 13.79], [-5.96, 8.73, 14.42], [-2.58, 13.36, 14.65], [-4.4, 9.98, 15.33], [-4.4, 14.94, 15.58], [-7.75, 8.4, 16.27], [-0.79, 13.69, 16.49], [-3.38, 16.06, 17.13], [-5.17, 11.44, 17.35], [-1.81, 14.82, 18.03], [-6.98, 9.86, 18.28], [-5.17, 16.4, 18.97], [-3.38, 11.1, 19.19], [-5.96, 8.73, 19.83], [-2.58, 13.36, 20.05], [-4.41, 10.0, 20.75], [-4.43, 14.91, 20.98], [-7.77, 8.36, 21.63], [-0.84, 13.7, 21.91], [-3.35, 16.01, 22.51], [-5.09, 11.47, 22.84], [-1.95, 14.62, 23.54], [-6.98, 9.83, 23.65], [-5.37, 16.56, 23.97], [-3.34, 11.16, 24.7], [-6.05, 8.66, 25.22], [-4.53, 10.04, 26.13], [-7.91, 8.85, 26.95], [-0.13, 1.21, 7.06], [3.16, 9.59, 7.48], [-8.48, 11.09, 8.54], [4.42, 8.57, 8.94], [-7.95, 13.27, 9.71], [-9.64, 9.91, 9.98], [0.67, 5.18, 10.1], [2.64, 8.37, 10.81], [-5.92, 13.73, 11.15], [1.77, 6.15, 11.71], [-0.01, 1.51, 11.96], [-7.0, 14.85, 12.67], [3.36, 9.86, 12.88], [0.0, 6.48, 13.57], [-8.55, 11.1, 13.79], [4.38, 8.73, 14.42], [-7.75, 13.36, 14.65], [-9.57, 9.98, 15.33], [0.77, 5.02, 15.58], [2.59, 8.4, 16.27], [-5.96, 13.69, 16.49], [1.79, 6.15, 17.13], [0.0, 1.52, 17.35], [-6.98, 14.82, 18.03], [3.36, 9.86, 18.28], [0.0, 6.48, 18.97], [-8.55, 11.1, 19.19], [4.38, 8.73, 19.83], [-7.75, 13.36, 20.05], [-9.57, 9.98, 20.74], [0.76, 5.02, 20.98], [2.57, 8.4, 21.64], [-6.01, 13.68, 21.95], [1.83, 6.12, 22.5], [0.07, 1.59, 22.72], [-7.08, 14.7, 23.56], [3.38, 9.92, 23.59], [-0.19, 6.64, 23.96], [-8.42, 11.25, 24.5], [4.49, 8.85, 25.14], [-9.67, 10.39, 26.03], [2.67, 8.93, 26.89], [-0.13, 11.13, 7.06], [-2.01, 9.59, 7.48], [1.86, 11.09, 8.54], [-0.75, 8.57, 8.94], [-2.78, 3.35, 9.71], [0.7, 9.91, 9.98], [-4.5, 5.18, 10.1], [-2.53, 8.37, 10.81], [-0.75, 3.81, 11.15], [-3.4, 6.15, 11.71], [-0.01, 11.43, 11.96], [-1.83, 4.93, 12.67], [-1.81, 9.86, 12.88], [-5.17, 6.48, 13.57], [1.79, 11.1, 13.79], [-0.79, 8.73, 14.42], [-2.58, 3.44, 14.65], [0.77, 9.98, 15.33], [-4.4, 5.02, 15.58], [-2.58, 8.4, 16.27], [-0.79, 3.77, 16.49], [-3.38, 6.15, 17.13], [0.0, 11.44, 17.35], [-1.81, 4.9, 18.03], [-1.81, 9.86, 18.28], [-5.17, 6.48, 18.97], [1.79, 11.1, 19.19], [-0.79, 8.73, 19.83], [-2.58, 3.44, 20.05], [0.76, 9.99, 20.74], [-4.42, 5.01, 20.98], [-2.6, 8.41, 21.66], [-0.84, 3.82, 21.93], [-3.37, 6.13, 22.52], [0.01, 11.47, 22.75], [-1.91, 4.79, 23.56], [-1.83, 9.88, 23.68], [-5.42, 6.54, 23.99], [1.9, 11.28, 24.49], [-0.67, 8.81, 25.17], [0.75, 10.31, 26.04], [-2.55, 8.69, 26.89], [-5.61, 16.24, 50.6], [-7.5, 15.14, 49.07], [-5.52, 14.04, 47.53], [-5.69, 16.25, 44.52], [-7.58, 15.15, 42.97], [-5.59, 14.05, 41.43], [-5.69, 16.25, 38.35], [-7.58, 15.15, 36.8], [-5.59, 14.05, 35.26], [-5.78, 16.24, 32.14], [-7.65, 15.07, 30.63], [-5.68, 14.02, 29.08], [-3.45, 12.93, 50.6], [-5.35, 11.84, 49.07], [-3.37, 10.73, 47.53], [-3.53, 12.94, 44.52], [-5.43, 11.84, 42.97], [-3.44, 10.74, 41.43], [-3.53, 12.94, 38.35], [-5.43, 11.84, 36.8], [-3.44, 10.74, 35.26], [-3.65, 12.97, 32.24], [-5.5, 11.84, 30.66], [-3.5, 10.74, 29.19], [-1.3, 9.62, 50.6], [-3.19, 8.53, 49.07], [-1.22, 7.43, 47.53], [-1.38, 9.63, 44.52], [-3.27, 8.53, 42.97], [-1.28, 7.44, 41.43], [-1.38, 9.63, 38.35], [-3.27, 8.53, 36.8], [-1.28, 7.44, 35.26], [-1.49, 9.64, 32.3], [-3.41, 8.55, 30.78], [-1.42, 7.47, 29.13], [0.86, 6.32, 50.6], [-1.04, 5.22, 49.07], [0.94, 4.12, 47.53], [0.77, 6.33, 44.52], [-1.12, 5.23, 42.97], [0.87, 4.13, 41.43], [0.77, 6.33, 38.35], [-1.12, 5.23, 36.8], [0.87, 4.13, 35.26], [0.69, 6.3, 32.16], [-1.21, 5.18, 30.64], [0.75, 4.11, 29.06], [-9.05, 9.62, 50.6], [-5.78, 18.45, 49.07], [-3.8, 17.35, 47.53], [-9.13, 9.63, 44.52], [-5.86, 18.45, 42.97], [-3.87, 17.36, 41.43], [-9.13, 9.63, 38.35], [-5.86, 18.45, 36.8], [-3.87, 17.36, 35.26], [-9.24, 9.65, 32.17], [4.35, 8.56, 30.69], [-3.97, 17.35, 29.06], [-1.73, 16.24, 50.6], [-3.62, 15.14, 49.07], [-1.65, 14.04, 47.53], [-1.81, 16.25, 44.52], [-3.7, 15.15, 42.97], [-1.71, 14.05, 41.43], [-1.81, 16.25, 38.35], [-3.7, 15.15, 36.8], [-1.71, 14.05, 35.26], [-1.91, 16.24, 32.19], [-3.76, 15.1, 30.63], [-1.8, 14.02, 29.11], [0.42, 12.93, 50.6], [-1.47, 11.84, 49.07], [0.51, 10.73, 47.53], [0.34, 12.94, 44.52], [-1.55, 11.84, 42.97], [0.44, 10.74, 41.43], [0.34, 12.94, 38.35], [-1.55, 11.84, 36.8], [0.44, 10.74, 35.26], [0.27, 12.98, 32.25], [-1.64, 11.86, 30.75], [0.29, 10.74, 29.2], [2.58, 9.62, 50.6], [0.68, 8.53, 49.07], [2.66, 7.43, 47.53], [2.5, 9.63, 44.52], [0.61, 8.53, 42.97], [2.6, 7.44, 41.43], [2.5, 9.63, 38.35], [0.61, 8.53, 36.8], [2.6, 7.44, 35.26], [2.41, 9.63, 32.23], [0.45, 8.58, 30.76], [2.43, 7.43, 29.11], [-7.33, 12.93, 50.6], [-9.22, 11.84, 49.07], [-7.25, 10.73, 47.53], [-7.41, 12.94, 44.52], [-9.3, 11.84, 42.97], [-7.31, 10.74, 41.43], [-7.41, 12.94, 38.35], [-9.3, 11.84, 36.8], [-7.31, 10.74, 35.26], [-7.53, 12.92, 32.16], [0.9, 1.91, 30.59], [-7.39, 10.73, 29.09], [-5.18, 9.62, 50.6], [-7.07, 8.53, 49.07], [-5.09, 7.43, 47.53], [-5.26, 9.63, 44.52], [-7.15, 8.53, 42.97], [-5.16, 7.44, 41.43], [-5.26, 9.63, 38.35], [-7.15, 8.53, 36.8], [-5.16, 7.44, 35.26], [-5.39, 9.66, 32.25], [-7.25, 8.52, 30.69], [-5.25, 7.46, 29.12], [-3.02, 6.32, 50.6], [-4.92, 5.22, 49.07], [-2.94, 4.12, 47.53], [-3.1, 6.33, 44.52], [-4.99, 5.23, 42.97], [-3.0, 4.13, 41.43], [-3.1, 6.33, 38.35], [-4.99, 5.23, 36.8], [-3.0, 4.13, 35.26], [-3.17, 6.3, 32.21], [-5.07, 5.23, 30.66], [-3.13, 4.11, 29.09], [-0.87, 3.01, 50.6], [2.41, 11.84, 49.07], [-0.78, 0.81, 47.53], [-0.95, 3.02, 44.52], [2.33, 11.84, 42.97], [4.32, 10.74, 41.43], [-0.95, 3.02, 38.35], [2.33, 11.84, 36.8], [4.32, 10.74, 35.26], [-1.03, 3.01, 32.18], [2.18, 11.85, 30.68], [4.15, 10.71, 29.07]], "largest_force_eV_per_A": 0.055}, "notes_on_the_results": {"warnings": ["CdP₂'s bare levels, and so the dipole, are those of its partly filled plane, and may be far from a real surface's. So may the line-up, where the crystals hardly bond.", "In r²SCAN's narrower gaps the two crystals' bands overlap, so charge that passes between them may make the offsets too small."]}, "run_times": ["structure search with the learned potential PET-MAD and D3 (270 atoms): 523 s on 16 vCPUs (AMD EPYC).", "r²SCAN+rVV10 potentials and edges of a bulk crystal in our DFT code, 2 runs (3 to 12 atoms): 6 to 7 s each on 16 vCPUs (AMD EPYC).", "HSE06 band edges of a bulk crystal in our DFT code, 2 runs (3 to 12 atoms): 7 to 13 s each on 16 vCPUs (AMD EPYC).", "r²SCAN+rVV10 relaxation of a slab in our DFT code (270 atoms): 768 s on 60 vCPUs (Intel Xeon).", "r²SCAN+rVV10 single point of a slab in our DFT code (270 atoms): 547 s on 60 vCPUs (Intel Xeon).", "r²SCAN+rVV10 relaxation of a slab in our DFT code, 2 runs (126 to 144 atoms): 175 to 419 s each on 16 vCPUs (Intel Xeon).", "r²SCAN+rVV10 single point of a slab in our DFT code, 2 runs (126 to 144 atoms): 86 to 244 s each on 16 vCPUs (Intel Xeon).", "r²SCAN+rVV10 relaxation of a slab in our DFT code, with no result as it stopped with an error, 2 runs: 446 to 499 s each on 16 vCPUs (Intel Xeon).", "r²SCAN+rVV10 single point of a slab in our DFT code, with no result as it stopped with an error, 2 runs: 502 to 610 s each on 16 vCPUs (Intel Xeon)."]}